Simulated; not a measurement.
{"material": "I-43d Y₂C₃(110) on P2₁/c SrBiO₃(010)", "family": "metals on semiconductors and insulators", "design": {"substrate": "SrBiO3", "film": "Y2C3", "fit": 1}, "method": "One abrupt interface between two stoichiometric slabs in vacuum, at 0 K, with the film strained to the substrate. Indices are on the axes of each space group's standard setting. Each crystal was relaxed beforehand in r²SCAN+rVV10 in VASP. The learned potential PET-MAD ranked its faces and endings, and with D3 chose the arrangement, and but for magnetic metals and some other magnets set the film's thinning and inner displacements and each slab's far face, which DFT holds as they are. r²SCAN+rVV10 in our DFT code (PAW, 480 eV, dipole correction) relaxed up to 6 Å on each side of the interface, and the same atoms of each slab alone, for up to three pairs of endings. The values are those of the pair with the highest work of separation less the cost of its two cuts, which is the potential's less what the bare slabs gain in DFT. Band edges are those of the unstrained bulk crystals in HSE06, plus any spin–orbit shift from r²SCAN in VASP, lined up by the atoms' potentials in each slab's middle, and followed to the interface along any field there.", "check_against_measurements": {"summary": "The barriers were compared with published measurements on 249 pairs, whatever face was measured and with a pair's two barriers related by its measured gap, and were 0.45 eV off for electrons and 0.53 for holes (root mean square), with the largest misses on wide gaps. Their differences between two substrates under one metal beat predicting none, though for electrons only narrowly without the gaps of over 5 eV, but those between two metals on one substrate didn't: they were 0.44 eV off against 0.38, though 70% of those measured at 0.2 eV or more had the right sign. The works were compared with those of 62 pairs, mostly from liquid drops on ceramics or glass and then raised by 28% (the median by which the solid metals' calculated surface energies exceed their liquids' measured surface tensions), and were 0.76 J/m² too high on average, most of all on nitrides, SiC and diamond, and their differences were worse than predicting none (1.04 against 0.54 J/m²). The dipole is unchecked. Where two metals' barriers were calculated to differ by 0.65 eV or more, the measured difference was typically a third of that, so a ranking of metals is the calculation's, and may not hold in real contacts. The 25 electron barriers that were calculated at 0.6 eV or less, with 1.5 eV or more for holes, were 0.5 eV too low on average. About a fifth of the library was added after this comparison: most of its magnets, ordered alloys and semimetals, every crystal of over 24 atoms, and those with Pr, Nd or a noble gas. Eleven electron barriers with those metals, seven of them Cr's, were then 0.77 eV off, or 0.43 without Cr on BN, which was 2.2 eV too low. Three more were stopped unfinished.", "properties": {"electron barrier": {"bar": "missed, with an error in a change of substrate of 0.63 eV, against a bar of 0.40 and 1.31 for predicting no change", "least_change_taken_as_resolved": "0.65 eV"}, "hole barrier": {"bar": "missed, with an error in a change of substrate of 0.80 eV, against a bar of 0.40 and 1.71 for predicting no change", "least_change_taken_as_resolved": "0.8 eV"}}, "failed": {"a barrier's change between two metals on one substrate": "an error of 0.44 eV, against a bar of 0.40 and 0.38 for predicting no change", "work of separation": "an error in a change of 1.04 J/m², against a bar of 0.45 and 0.54 for predicting no change"}}, "known_limit": "Against measurements of liquid metals on crystals with a gap, this method's works of separation did worse than predicting no change. They are those of ideal, clean faces, and can be many times the measured ones, above all on diamond, SiC and nitrides.", "warnings": ["Spin–orbit coupling may close or invert SrBiO₃'s gap, which these edges don't allow for, so they may be out by a few tenths of an eV.", "Nothing tests how far the two crystals would react in time, or whether this interface could be grown. Other faces, endings or oxygen contents can give very different values."], "caution": "Some of these results are doubtful; see the notes after them.", "substrate": {"formula": "SrBiO3", "space_group": "P2_1/c", "lattice_lengths_A": [5.937, 6.121, 10.35], "face": "(010)", "cells_in_the_ending": 1, "outer_planes_before_relaxing": "O, O at 0.6 Å, SrO at 1.6 Å, Bi₂O at 2.0 Å (the cut goes through a plane of O₂, and leaves it partly filled, with O)", "on_the_relaxed_bare_face": "each element's outermost atom lies at a depth of 0.0 Å for O, 0.8 Å for Sr and 1.3 Å for Bi", "hse06_gap_eV": 1.09, "r2scan_rvv10_gap_without_spin_orbit_coupling_eV": 0.68, "spin_orbit_coupling_included": true, "bare_ionisation_energy_eV": 5.34, "bare_electron_affinity_eV": 4.25}, "film": {"formula": "Y2C3", "space_group": "I-43d", "lattice_lengths_A": [8.221, 8.221, 8.221], "face": "(110)", "cells_in_the_ending": 1, "outer_planes_before_relaxing": "Y₂C, Y at 0.6 Å, C₃ at 1.4 Å, C at 1.7 Å", "on_the_relaxed_bare_face": "each element's outermost atom lies at a depth of 0.0 Å for Y and 0.2 Å for C", "note": "The lattice lengths are the unstrained crystal's, and the bare levels the strained film's.", "bare_work_function_eV": 2.88}, "fit": "2 cells of Y₂C₃(110) on 2 of SrBiO₃(010), with [001] along [101], in 100.7 Å² and 240 atoms; the film is strained by +3.1% and +2.1% in the plane and −1.5% along its normal", "values": {"electron_barrier_eV": -0.61, "hole_barrier_eV": 1.7, "work_of_separation_J_per_m2": 4.44, "shortest_distance_across_A": 2.07, "interface_dipole_eV": -0.75}, "standard_errors": {"work_of_separation_J_per_m2": 0.07, "electron_barrier_eV": 0.62, "hole_barrier_eV": 0.62, "interface_dipole_eV": 0.61, "shortest_distance_across_A": 0.01}, "definitions": {"electron_barrier_eV": "The substrate's conduction edge less the Fermi level.", "hole_barrier_eV": "The Fermi level less the substrate's valence edge.", "work_of_separation_J_per_m2": "The energy to part the interface into two relaxed slabs, with the film still strained.", "shortest_distance_across_A": "The shortest distance between an atom of the substrate and one of the film.", "interface_dipole_eV": "How far joining raises the film's levels against the substrate's, from where a common vacuum level puts them.", "standard_errors": "Rough allowances for tied endings, a field in a slab, charge in r²SCAN's bands or a semimetal's gap on the k-mesh. They aren't statistical, and leave out the method's own error."}, "search": ["the learned potential PET-MAD, with D3's dispersion, relaxed 120 placings of 6 pairs of endings, and has a work of separation of 4.25 J/m² for this one", "SrBiO₃ ends, before relaxing and in one cell of its face, in O, O at 0.6 Å, SrO at 1.6 Å, Bi₂O at 2.0 Å (the cut goes through a plane of O₂, and leaves it partly filled, with O)", "Y₂C₃ ends, before relaxing and in one cell of its face, in Y₂C, Y at 0.6 Å, C₃ at 1.4 Å, C at 1.7 Å"], "other_endings": ["in the same DFT with SrBiO₃ ending in O₂, SrO at 1.0 Å, Bi₂O at 1.4 Å, Sr at 1.6 Å, which ranks 0.12 J/m² behind: electron barrier −0.49 eV, hole barrier 1.58 eV, dipole −0.79 eV and work of separation 4.30 J/m², with a bare ionisation energy of 5.26 eV for SrBiO₃ and Y–O nearest across (its joined cell's furthest atom, of O, moved 3.13 Å; less sure, for charge in r²SCAN's own bands, a negative barrier, a rearranged joined cell, the start of a reaction or of mixing and a slab that may have changed form)", "in the same DFT with SrBiO₃ ending in O₂, SrO at 1.0 Å, Bi₂O at 1.4 Å, Sr at 1.6 Å and Y₂C₃ ending in YC, Y at 0.6 Å, C₃ at 1.4 Å, C at 1.7 Å (the cut goes through a plane of Y₂C₂, and leaves it partly filled, with YC), which ranks 0.64 J/m² behind: electron barrier −0.23 eV, hole barrier 1.32 eV, dipole −1.71 eV and work of separation 3.92 J/m², with a bare ionisation energy of 5.26 eV for SrBiO₃, a bare work function of 2.23 eV for Y₂C₃ and Y–O nearest across (its joined cell's furthest atom, of O, moved 3.18 Å; less sure, for charge in r²SCAN's own bands, a negative barrier, a rearranged joined cell, the start of a reaction or of mixing and a slab that may have changed form)", "another pair of endings ties with the first, in this ranking or in the potential's alone, so its values could have come first"], "bonding": "shortest distance across 2.07 Å (Y–O, the film's atom first); contacts within 1.17 times their covalent radii and 0.7 Å of both atoms' shortest: Y–O 20.9 per nm² at 2.07–2.77 Å", "structure": {"cell_A": [[-0.0, 8.479, 0.0], [-11.873, 0.0, 0.0], [0.0, 0.0, 50.4]], "symbols": "O O Sr O Bi Bi O Sr O O O O Sr O Bi Bi O Sr O O O O Sr O Bi Bi O Sr O O O O Sr O Bi Bi O Sr O O O O Sr O Bi Bi O Sr O O O O Sr O Bi Bi O Sr O O O O Sr O Bi Bi O Sr O O O O Sr O Bi Bi O Sr O O O O Sr O Bi Bi O Sr O O O O Sr O Bi Bi O Sr O O O O Sr O Bi Bi O Sr O O O O Sr O Bi Bi O Sr O O O O Sr O Bi Bi O Sr O O O O Sr O Bi Bi O Sr O O O O Sr O Bi Bi O Sr O O O O Sr O Bi Bi O Sr O O C Y C C C C Y C Y Y C Y C C C C Y C Y Y C Y C C C C Y C Y Y C Y C C C C Y C Y Y C Y C C C C Y C Y Y C Y C C C C Y C Y Y C Y C C C C Y C Y Y C Y C C C C Y C Y Y", "substrate_atoms": 160, "positions_from_the_learned_potential_A": [[-1.34, 4.27, 6.96], [-4.04, 3.98, 7.25], [-2.8, 6.04, 7.74], [-0.22, 2.25, 8.77], [-5.78, 0.11, 8.19], [-11.68, 4.25, 8.24], [-5.35, 6.33, 8.44], [-2.6, 2.41, 8.29], [-1.87, 8.33, 8.49], [-1.82, 4.81, 9.6], [-5.1, 0.13, 10.2], [-4.84, 4.11, 10.22], [-0.05, 6.33, 10.96], [-2.57, 2.26, 10.9], [-2.99, 4.3, 11.25], [-3.09, 0.01, 11.22], [-3.57, 6.31, 11.58], [-5.96, 2.18, 11.4], [-1.25, 4.68, 12.39], [-1.11, 7.99, 12.53], [-4.08, 3.75, 12.98], [-4.22, 0.44, 13.11], [-2.89, 6.37, 13.97], [-0.62, 2.02, 14.03], [-5.94, 0.0, 14.28], [-0.0, 4.24, 14.28], [-5.32, 6.46, 14.54], [-3.05, 2.11, 14.59], [-1.72, 8.04, 15.45], [-1.86, 4.73, 15.59], [-4.83, 0.49, 16.04], [-4.69, 3.8, 16.17], [-0.08, 6.35, 17.03], [-2.35, 2.22, 17.09], [-2.97, 4.24, 17.34], [-2.97, 0.0, 17.34], [-3.58, 6.26, 17.6], [-5.86, 2.13, 17.65], [-1.25, 4.68, 18.51], [-1.11, 7.99, 18.65], [-4.08, 3.75, 19.1], [-4.22, 0.44, 19.23], [-2.89, 6.37, 20.09], [-0.62, 2.02, 20.15], [-5.94, 0.0, 20.4], [-0.0, 4.24, 20.4], [-5.32, 6.46, 20.66], [-3.05, 2.11, 20.71], [-1.72, 8.04, 21.57], [-1.86, 4.73, 21.71], [-4.83, 0.49, 22.16], [-4.69, 3.8, 22.29], [-0.08, 6.35, 23.15], [-2.35, 2.22, 23.21], [-2.97, 4.24, 23.46], [-2.97, 0.0, 23.46], [-3.58, 6.26, 23.72], [-5.86, 2.13, 23.77], [-1.25, 4.68, 24.63], [-1.11, 7.99, 24.77], [-4.08, 3.75, 25.22], [-4.22, 0.44, 25.35], [-2.91, 6.32, 26.14], [-0.48, 1.99, 26.54], [-5.83, 0.07, 26.63], [-11.64, 4.23, 26.52], [-4.76, 6.84, 27.74], [-2.9, 2.17, 26.63], [-2.05, 7.9, 27.88], [-2.06, 4.02, 28.42], [-4.5, 1.29, 28.21], [-5.01, 3.89, 29.48], [-0.62, 6.26, 29.26], [-2.3, 1.56, 30.29], [-3.1, 3.62, 30.17], [-3.58, 8.23, 29.26], [-5.32, 6.16, 31.94], [-6.66, 2.09, 29.3], [-1.95, 6.86, 31.13], [-3.69, 8.43, 32.86], [-7.27, 4.27, 6.96], [-9.98, 3.98, 7.25], [-8.74, 6.04, 7.74], [-6.16, 2.25, 8.77], [-11.71, 0.11, 8.19], [-5.74, 4.25, 8.24], [-11.29, 6.33, 8.44], [-8.54, 2.41, 8.29], [-7.81, 8.33, 8.49], [-7.76, 4.81, 9.6], [-11.04, 0.13, 10.2], [-10.78, 4.11, 10.22], [-5.98, 6.33, 10.96], [-8.51, 2.26, 10.9], [-8.92, 4.3, 11.25], [-9.03, 0.01, 11.22], [-9.51, 6.31, 11.58], [-0.03, 2.18, 11.4], [-7.19, 4.68, 12.39], [-7.04, 7.99, 12.53], [-10.01, 3.75, 12.98], [-10.15, 0.44, 13.11], [-8.83, 6.37, 13.97], [-6.55, 2.02, 14.03], [0.0, 0.0, 14.28], [-5.94, 4.24, 14.28], [-11.26, 6.46, 14.54], [-8.98, 2.11, 14.59], [-7.66, 8.04, 15.45], [-7.8, 4.73, 15.59], [-10.77, 0.49, 16.04], [-10.62, 3.8, 16.17], [-6.01, 6.35, 17.03], [-8.29, 2.22, 17.09], [-8.9, 4.24, 17.34], [-8.9, 0.0, 17.34], [-9.52, 6.26, 17.6], [-11.8, 2.13, 17.65], [-7.19, 4.68, 18.51], [-7.04, 7.99, 18.65], [-10.01, 3.75, 19.1], [-10.15, 0.44, 19.23], [-8.83, 6.37, 20.09], [-6.55, 2.02, 20.15], [0.0, 0.0, 20.4], [-5.94, 4.24, 20.4], [-11.26, 6.46, 20.66], [-8.98, 2.11, 20.71], [-7.66, 8.04, 21.57], [-7.8, 4.73, 21.71], [-10.77, 0.49, 22.16], [-10.62, 3.8, 22.29], [-6.01, 6.35, 23.15], [-8.29, 2.22, 23.21], [-8.9, 4.24, 23.46], [-8.9, 0.0, 23.46], [-9.52, 6.26, 23.72], [-11.8, 2.13, 23.77], [-7.19, 4.68, 24.63], [-7.04, 7.99, 24.77], [-10.01, 3.75, 25.22], [-10.15, 0.44, 25.35], [-8.75, 6.55, 26.19], [-6.48, 2.36, 26.45], [-11.85, 8.39, 26.53], [-5.98, 4.38, 26.45], [-10.75, 6.04, 27.45], [-8.87, 2.04, 26.53], [-8.57, 0.46, 28.32], [-7.65, 4.95, 27.86], [-11.45, 8.32, 30.06], [-10.24, 3.28, 28.05], [-6.16, 6.06, 29.57], [-8.42, 3.33, 30.73], [-9.43, 4.76, 29.35], [-9.17, 8.14, 30.18], [-11.47, 4.46, 30.54], [-0.03, 2.21, 29.3], [-6.46, 8.46, 30.5], [-11.32, 1.97, 31.93], [-2.83, 1.05, 43.44], [-9.54, 7.53, 43.35], [-2.3, 8.45, 43.05], [-11.31, 0.61, 42.55], [-4.9, 6.03, 42.45], [-7.68, 0.06, 42.4], [-6.69, 2.78, 41.82], [-6.97, 0.28, 41.33], [-4.22, 8.28, 41.33], [-7.2, 6.15, 41.3], [-4.11, 2.53, 41.18], [-9.44, 0.83, 40.58], [-4.86, 2.22, 40.11], [-2.03, 8.46, 40.02], [-8.24, 2.88, 39.96], [-5.44, 6.9, 39.58], [-6.53, 0.77, 38.97], [-6.33, 6.64, 38.62], [-9.01, 6.25, 38.42], [-0.11, 8.36, 38.38], [-9.22, 0.3, 38.28], [-3.59, 7.1, 37.87], [-8.41, 0.07, 37.24], [-5.24, 0.66, 36.74], [-4.96, 2.0, 36.76], [-1.89, 0.31, 36.7], [-6.64, 7.21, 36.2], [-0.76, 0.34, 36.01], [-10.28, 8.33, 35.49], [-7.22, 1.96, 35.54], [-3.67, 6.59, 35.26], [-3.48, 0.78, 34.88], [-4.81, 6.24, 34.74], [-7.95, 8.4, 34.12], [-7.94, 7.13, 33.88], [-5.46, 2.63, 33.7], [-6.49, 5.05, 33.48], [-6.53, 2.4, 33.05], [-9.04, 2.05, 32.25], [-5.9, 8.33, 32.46], [-8.76, 5.29, 43.44], [-3.61, 3.29, 43.35], [-8.23, 4.22, 43.05], [-5.37, 4.85, 42.55], [-10.84, 1.79, 42.45], [-1.74, 4.3, 42.4], [-0.75, 7.02, 41.82], [-1.04, 4.52, 41.33], [-10.16, 4.04, 41.33], [-1.27, 1.91, 41.3], [-10.05, 6.76, 41.18], [-3.51, 5.07, 40.58], [-10.8, 6.46, 40.11], [-7.96, 4.22, 40.02], [-2.3, 7.12, 39.96], [-11.38, 2.66, 39.58], [-0.6, 5.01, 38.97], [-0.39, 2.4, 38.62], [-3.07, 2.01, 38.42], [-6.05, 4.12, 38.38], [-3.28, 4.54, 38.28], [-9.54, 2.86, 37.88], [-2.44, 4.78, 37.25], [-11.09, 4.96, 36.91], [-10.91, 6.32, 36.88], [-7.85, 4.18, 36.82], [-0.5, 2.89, 36.12], [-7.05, 4.54, 35.79], [-4.16, 3.98, 35.62], [-1.23, 6.18, 35.63], [-9.87, 2.39, 35.41], [-9.48, 5.04, 35.14], [-10.3, 2.95, 34.31], [-1.94, 4.15, 34.1], [-2.26, 2.91, 34.19], [-11.12, 6.29, 33.78], [-0.94, 0.29, 31.7], [-0.06, 7.19, 33.44], [-3.25, 6.3, 32.66], [-11.79, 3.99, 32.57]], "relaxed_positions_A": [[-1.34, 4.27, 6.96], [-4.04, 3.98, 7.25], [-2.8, 6.04, 7.74], [-0.22, 2.25, 8.77], [-5.78, 0.11, 8.19], [-11.68, 4.25, 8.24], [-5.35, 6.33, 8.44], [-2.6, 2.41, 8.29], [-1.87, 8.33, 8.49], [-1.82, 4.81, 9.6], [-5.1, 0.13, 10.2], [-4.84, 4.11, 10.22], [-0.05, 6.33, 10.96], [-2.57, 2.26, 10.9], [-2.99, 4.3, 11.25], [-3.09, 0.01, 11.22], [-3.57, 6.31, 11.58], [-5.96, 2.18, 11.4], [-1.25, 4.68, 12.39], [-1.11, 7.99, 12.53], [-4.08, 3.75, 12.98], [-4.22, 0.44, 13.11], [-2.89, 6.37, 13.97], [-0.62, 2.02, 14.03], [-5.94, 0.0, 14.28], [0.0, 4.24, 14.28], [-5.32, 6.46, 14.54], [-3.05, 2.11, 14.59], [-1.72, 8.04, 15.45], [-1.86, 4.73, 15.59], [-4.83, 0.49, 16.04], [-4.69, 3.8, 16.17], [-0.08, 6.35, 17.03], [-2.35, 2.22, 17.09], [-2.97, 4.24, 17.34], [-2.97, 0.0, 17.34], [-3.58, 6.26, 17.6], [-5.86, 2.13, 17.65], [-1.25, 4.68, 18.51], [-1.11, 7.99, 18.65], [-4.08, 3.75, 19.1], [-4.22, 0.44, 19.23], [-2.89, 6.37, 20.09], [-0.62, 2.02, 20.15], [-5.94, 0.0, 20.4], [0.0, 4.24, 20.4], [-5.32, 6.46, 20.66], [-3.05, 2.11, 20.71], [-1.72, 8.04, 21.57], [-1.86, 4.73, 21.71], [-4.83, 0.49, 22.16], [-4.69, 3.8, 22.29], [-0.08, 6.35, 23.15], [-2.35, 2.22, 23.21], [-2.97, 4.24, 23.46], [-2.97, 0.0, 23.46], [-3.58, 6.26, 23.72], [-5.86, 2.13, 23.77], [-1.25, 4.68, 24.63], [-1.11, 7.99, 24.77], [-4.08, 3.75, 25.22], [-4.22, 0.44, 25.35], [-2.86, 6.27, 26.11], [-0.48, 1.97, 26.53], [-5.81, 0.01, 26.61], [-11.57, 4.18, 26.57], [-4.71, 6.81, 27.68], [-2.92, 2.19, 26.66], [-2.01, 7.89, 27.82], [-2.11, 3.99, 28.52], [-4.48, 1.21, 28.23], [-5.1, 3.78, 29.57], [-0.65, 6.23, 29.29], [-2.37, 1.46, 30.18], [-3.18, 3.5, 30.24], [-3.55, 8.17, 29.23], [-5.31, 6.06, 31.95], [-6.61, 1.93, 29.2], [-1.57, 6.44, 31.48], [-3.39, 8.38, 32.64], [-7.27, 4.27, 6.96], [-9.98, 3.98, 7.25], [-8.74, 6.04, 7.74], [-6.16, 2.25, 8.77], [-11.71, 0.11, 8.19], [-5.74, 4.25, 8.24], [-11.29, 6.33, 8.44], [-8.54, 2.41, 8.29], [-7.81, 8.33, 8.49], [-7.76, 4.81, 9.6], [-11.04, 0.13, 10.2], [-10.78, 4.11, 10.22], [-5.98, 6.33, 10.96], [-8.51, 2.26, 10.9], [-8.92, 4.3, 11.25], [-9.03, 0.01, 11.22], [-9.51, 6.31, 11.58], [-0.03, 2.18, 11.4], [-7.19, 4.68, 12.39], [-7.04, 7.99, 12.53], [-10.01, 3.75, 12.98], [-10.15, 0.44, 13.11], [-8.83, 6.37, 13.97], [-6.55, 2.02, 14.03], [0.0, 0.0, 14.28], [-5.94, 4.24, 14.28], [-11.26, 6.46, 14.54], [-8.98, 2.11, 14.59], [-7.66, 8.04, 15.45], [-7.8, 4.73, 15.59], [-10.77, 0.49, 16.04], [-10.62, 3.8, 16.17], [-6.01, 6.35, 17.03], [-8.29, 2.22, 17.09], [-8.9, 4.24, 17.34], [-8.9, 0.0, 17.34], [-9.52, 6.26, 17.6], [-11.8, 2.13, 17.65], [-7.19, 4.68, 18.51], [-7.04, 7.99, 18.65], [-10.01, 3.75, 19.1], [-10.15, 0.44, 19.23], [-8.83, 6.37, 20.09], [-6.55, 2.02, 20.15], [0.0, 0.0, 20.4], [-5.94, 4.24, 20.4], [-11.26, 6.46, 20.66], [-8.98, 2.11, 20.71], [-7.66, 8.04, 21.57], [-7.8, 4.73, 21.71], [-10.77, 0.49, 22.16], [-10.62, 3.8, 22.29], [-6.01, 6.35, 23.15], [-8.29, 2.22, 23.21], [-8.9, 4.24, 23.46], [-8.9, 0.0, 23.46], [-9.52, 6.26, 23.72], [-11.8, 2.13, 23.77], [-7.19, 4.68, 24.63], [-7.04, 7.99, 24.77], [-10.01, 3.75, 25.22], [-10.15, 0.44, 25.35], [-8.75, 6.59, 26.2], [-6.44, 2.35, 26.5], [-11.86, 8.39, 26.52], [-5.96, 4.41, 26.41], [-10.51, 5.88, 27.81], [-8.83, 2.03, 26.47], [-8.63, 0.28, 28.19], [-7.63, 5.01, 27.8], [-11.54, 8.37, 30.02], [-10.18, 3.21, 28.07], [-6.12, 6.02, 29.52], [-8.22, 3.52, 33.37], [-9.39, 4.78, 29.32], [-9.31, 8.19, 30.1], [-11.28, 4.5, 30.45], [-0.06, 2.24, 29.39], [-6.32, 8.36, 30.36], [-11.68, 2.11, 31.91], [-2.82, 1.14, 43.36], [-9.53, 7.62, 43.27], [-2.29, 8.55, 42.97], [-11.3, 0.7, 42.47], [-4.89, 6.12, 42.37], [-7.67, 0.15, 42.32], [-6.68, 2.87, 41.74], [-6.97, 0.37, 41.25], [-4.22, 8.37, 41.25], [-7.2, 6.25, 41.22], [-4.1, 2.62, 41.1], [-9.43, 0.92, 40.5], [-4.85, 2.31, 40.03], [-2.02, 8.56, 39.94], [-8.23, 2.97, 39.88], [-5.43, 6.99, 39.5], [-6.52, 0.86, 38.89], [-6.32, 6.74, 38.54], [-9.0, 6.35, 38.34], [-0.1, 8.45, 38.3], [-9.21, 0.39, 38.2], [-3.6, 7.16, 37.72], [-8.39, 0.34, 37.13], [-5.23, 0.85, 36.66], [-4.98, 2.14, 36.66], [-1.94, 0.54, 36.63], [-6.69, 7.23, 36.06], [-0.82, 0.3, 35.97], [-10.18, 8.37, 35.5], [-7.19, 2.08, 35.17], [-3.3, 6.8, 35.11], [-3.51, 0.9, 34.69], [-4.6, 6.74, 35.1], [-8.03, 8.43, 33.87], [-8.05, 7.13, 33.88], [-5.06, 3.02, 33.79], [-6.54, 4.88, 33.33], [-5.52, 2.0, 33.17], [-9.62, 1.88, 32.74], [-5.85, 8.25, 32.37], [-8.75, 5.38, 43.36], [-3.6, 3.38, 43.27], [-8.22, 4.31, 42.97], [-5.36, 4.94, 42.47], [-10.83, 1.88, 42.37], [-1.73, 4.39, 42.32], [-0.74, 7.11, 41.74], [-1.03, 4.61, 41.25], [-10.15, 4.13, 41.25], [-1.26, 2.01, 41.22], [-10.04, 6.86, 41.1], [-3.5, 5.16, 40.5], [-10.79, 6.55, 40.03], [-7.95, 4.32, 39.94], [-2.29, 7.21, 39.88], [-11.37, 2.75, 39.5], [-0.59, 5.1, 38.89], [-0.38, 2.5, 38.54], [-3.06, 2.11, 38.34], [-6.04, 4.21, 38.3], [-3.28, 4.63, 38.2], [-9.51, 2.9, 37.72], [-2.36, 4.87, 37.2], [-10.86, 5.01, 36.98], [-10.81, 6.32, 36.75], [-7.8, 4.13, 36.62], [-0.7, 2.83, 36.02], [-6.86, 4.68, 35.8], [-4.16, 4.26, 35.65], [-1.07, 6.21, 35.51], [-10.21, 2.33, 35.16], [-9.35, 4.96, 34.84], [-10.88, 3.17, 34.38], [-2.06, 4.28, 34.01], [-2.34, 3.02, 34.19], [-11.01, 6.42, 33.68], [-1.1, 0.24, 31.79], [0.52, 7.58, 33.3], [-3.25, 6.2, 32.72], [-12.01, 4.28, 32.47]], "largest_force_eV_per_A": 0.074}, "notes_on_the_results": {"warnings": ["SrBiO₃'s bare levels, and so the dipole, are those of its partly filled plane, and may be far from a real surface's. So may the line-up, where the crystals hardly bond.", "The Fermi level has reached r²SCAN's own conduction band, whose carriers hold it back, so the barriers are less sure. The edges are read just behind the relaxed atoms.", "A negative barrier's size isn't reliable, since the edges were corrected after the charge had settled, and the k-mesh misses the band's extremum. It means that there is little or no barrier, and that the other is about the gap.", "The joined cell has rearranged, moving an atom of O in SrBiO₃ by 4.2 Å and an atom of Y in Y₂C₃ by 1.6 Å, and another search could end elsewhere.", "The crystals have begun to react or mix, and the values include that. These atoms have lost at least half of their shortest bonds to their own crystal, and are bonded to the other: 7 O of SrBiO₃ (from Bi to Y), 1 Bi of SrBiO₃ (from O to Y) and 1 Y of Y₂C₃ (from C to O).", "In the joined cell, through much of the slab of Y₂C₃, some distances between neighbours have changed by about 0.4 Å beyond any strain, so it may no longer have the structure that is named."]}, "run_times": ["structure search with the learned potential PET-MAD and D3 (240 atoms): 2,048 s on 16 vCPUs (AMD EPYC).", "r²SCAN+rVV10 potentials and edges of a bulk crystal in our DFT code (20 atoms): 9 s on 16 vCPUs (AMD EPYC).", "HSE06 band edges of a bulk crystal in our DFT code (20 atoms): 9 s on 60 vCPUs (AMD EPYC).", "r²SCAN+rVV10 relaxation of a slab in our DFT code, 9 runs (80 to 240 atoms): 91 to 3,085 s each on 16 vCPUs (AMD EPYC, Intel Xeon).", "r²SCAN+rVV10 single point of a slab in our DFT code, 3 runs (240 atoms): 381 to 441 s each on 60 vCPUs (Intel Xeon).", "r²SCAN+rVV10 single point of a slab in our DFT code, 4 runs (80 to 160 atoms): 51 to 376 s each on 16 vCPUs (AMD EPYC).", "r²SCAN+rVV10 relaxation of a slab in our DFT code, 2 runs (80 atoms): 381 to 639 s each on 16 vCPUs (AMD EPYC)."]}